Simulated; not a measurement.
{"formula": "In4Ge", "space_group": "C2/m", "property": "Bader charges", "method": {"name": "r²SCAN, with Bader's analysis of the density", "program": "our DFT code", "known_error": "In our tests on over 100 crystals, our DFT code's and VASP's mean charges of an element differed by 0.01 e in the median, and by about 0.3 e at most, in perchlorates, where our DFT code's match a calculation with all the electrons."}, "notes": ["Sites are numbered by element in the order of the structure's list, and are given only where an element's atoms differ by 0.05 e or more.", "A Bader charge is not an oxidation state: in a salt it's usually smaller, and in an alloy it also counts how the atoms share the space.", "Our own script averages the atoms' charges, and gives any maximum of the density on a bond between two like atoms of a non-metal or metalloid to those atoms.", "Electrons between the atoms, as in an electride, count as an atom's unless the density has a maximum there."], "caution": "The crystal's structure or ground state is in some doubt; see the notes after the results.", "structure": {"cell": {"a": 5.563, "b": 3.271, "c": 13.84, "beta": 90.82}, "sites": [["In", "4i", 0.1638, 0.5, 0.6023], ["In", "4i", 0.3417, 0, 0.176], ["Ge", "2a", 0, 0, 0]], "relaxed_in": "r²SCAN", "starting_structure": "a guess, made by putting other elements into another crystal's structure, and relaxing or resizing it with learned potentials"}, "values": {"mean_charges_e": {"In": 0.06, "Ge": -0.26}, "charges_of_unlike_sites_e": {"In1": 0.02, "In2": 0.11}, "mean_basin_volumes_Å3": {"In": 25.8, "Ge": 22.6}}, "ground_state": {"method": "r²SCAN", "program": "our DFT code", "energy_above_hull_meV_per_atom": 129, "magnetic_order": "none"}, "notes_on_the_results": {"notes": ["The remaining notes are on the crystal's structure and ground state.", "The crystal's relaxation moved far from the starting structure.", "Started from a learned potential's guess instead, DFT relaxes the crystal into another form, with space group C2/m and 25.28 Å³ per atom, which is 40 meV per atom lower, and which the energy above the hull doesn't count."]}, "run_times": {"this_property": ["Our DFT code, r²SCAN single point with Bader charges (5 atoms, 768 k-points): 24 s on 4 vCPUs (AMD EPYC)."]}}